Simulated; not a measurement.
{"formula": "Ca2Cu2ThS5", "space_group": "C2/m", "property": "band gap", "method": {"name": "HSE06, without phonons or spin–orbit coupling, but for the values that name the coupling", "program": "dft", "known_error": "In our tests on 80 compounds of Cu or Ag, HSE06 missed the measured gap by 0.35 eV on average, and was usually too narrow."}, "notes": ["The change that spin–orbit coupling makes to the gap is from HSE06 made self-consistent with it.", "Coordinates of k are in the reciprocal axes of the conventional cell."], "structure": {"cell": {"a": 12.487, "b": 3.913, "c": 9.412, "beta": 111.92}, "sites": [["Ca", "4i", 0.1589, 0, 0.6692], ["Cu", "4i", 0.4351, 0, 0.7008], ["Th", "2a", 0, 0, 0], ["S", "2d", 0, 0.5, 0.5], ["S", "4i", 0.1669, 0, 0.3003], ["S", "4i", 0.3852, 0, 0.0995]], "relaxed_in": "r²SCAN", "starting_structure": "a guess, made by putting other elements into a structure that a learned potential had relaxed, and scaling its cell"}, "values": {"band_gap_eV": 1.72, "gap_type": "indirect", "valence_top_at": "Γ", "conduction_bottom_at": "zone-boundary point k = (1, 0, 0)", "least_direct_gap_eV": 1.9, "least_direct_gap_at": "zone-boundary point k = (1, 0, 0)", "band_gap_with_spin_orbit_eV": 1.72, "least_direct_gap_with_spin_orbit_eV": 1.9}, "ground_state": {"method": "r²SCAN", "program": "dft", "energy_above_hull_meV_per_atom": 58, "band_gap_eV": 1.18, "band_gap_with_spin_orbit_eV": 1.16, "magnetic_order": "none"}, "run_times": {"this_property": ["HSE06 single point with band energies, 2 runs (10 atoms): 15 s (25 k-points, bands at 1 k-point) and 38 s (100 k-points, bands at 4 k-points) on 16 vCPUs (Intel Xeon).", "HSE06+SOC single point with band energies (10 atoms, 25 k-points, bands at 1 k-point): 32 s on 16 vCPUs (AMD EPYC).", "Together these used 23 vCPU-minutes."]}}